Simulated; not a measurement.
{"formula": "Fr2NiVS4", "space_group": "Fddd", "property": "effective masses", "method": {"name": "r²SCAN+rVV10 without spin–orbit coupling or phonons, as the bare bands' conductivity masses, averaged over each edge's carriers at 300 K", "program": "The DFT code and BoltzTraP2 26.3.1"}, "notes": ["A carrier's mass is the harmonic mean over directions.", "The distance to the next band is the least at one k-point, among the states within 0.1 eV of the edge.", "The masses are averaged over magnetic domains.", "The moments are held in their order, which a real crystal may have lost at 300 K. Another order, even of nearly the same energy, can halve or double a heavy mass.", "The remaining notes are on the crystal's structure and ground state.", "Nearly all the compounds of Fr from which the hull is built are copies of like elements' compounds, so a missing competing phase is likelier than usual.", "r²SCAN's large moments can open a gap in a chalcogenide or pnictide of Fe, Co or Ni that is really a metal, as FeSe is, though a real gap may also be over twice as wide.", "r²SCAN+rVV10 can choose the wrong magnetic order, or give one to a crystal that really has none."], "caution": "Some of these results are doubtful; see the notes after them.", "structure": {"origin_choice": 2, "cell": {"a": 5.413, "b": 14.255, "c": 24.309}, "sites": [["Fr", "16g", 0.125, 0.125, 0.3003], ["Ni", "8a", 0.125, 0.125, 0.125], ["V", "8b", 0.125, 0.125, 0.625], ["S", "32h", 0.1159, 0.2858, 0.8262]], "relaxed_in": "r²SCAN+rVV10", "starting_structure": "a guess, made by putting other elements into another crystal's structure, with its cell estimated from like compounds, by learned potentials and a fit to DFT's volumes"}, "values": {"electron_mass_mₑ": 19, "electron_masses_by_direction_mₑ": {"along c": 16, "along a": 17, "along b": 25}, "electron_density_of_states_mass_mₑ": 11, "effective_density_of_conduction_states_at_300_K_per_cm3": 8.6e+20, "distance_to_the_next_conduction_band_of_its_spin_eV": 0.0, "hole_mass_mₑ": 4.0, "hole_masses_by_direction_mₑ": {"along a": 1.8, "along b": 7.5, "along c": 21}, "hole_density_of_states_mass_mₑ": 5.9, "effective_density_of_valence_states_at_300_K_per_cm3": 3.6e+20, "distance_to_the_next_valence_band_of_its_spin_eV": 0.0}, "ground_state": {"method": "r²SCAN+rVV10", "program": "dft", "energy_above_hull_meV_per_atom": 0, "magnetic_order": "antiferromagnetic"}, "notes_on_the_results": {"notes": ["The gap of these bands, 0.44 eV, is well under HSE06's, 1.91, but HSE06 can overstate the gaps of such compounds, so either may be the nearer.", "The real crystal may be a metal, without these band edges.", "The magnetic cell is twice as large as the crystal's primitive cell. That folds the bands, so the next band can be the same one, brought from another wavevector."], "on_the_method": {"known_error": "We have no test on magnets or on bands as narrow as its electrons' and holes', whose masses depend strongly on the functional, and whose real carriers often hop as small polarons."}}, "run_times": {"this_property": ["r²SCAN+rVV10 single point with band energies, 6 runs (32 atoms, 60 k-points, spin-polarised): from 5.0 min (bands at 37 k-points) to 25 min (bands at 320 k-points) on 16 vCPUs, summing to 84 min.", "BoltzTraP2, band interpolation and Boltzmann transport (32 atoms, 14 bands, 545 irreducible k-points): 7 s on 4 vCPUs (AMD EPYC).", "Together these used 22 vCPU-hours."]}}